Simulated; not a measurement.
{"series": "Single impacts of H at 5 eV on bare Mo(110), along the normal", "what_changes": "the aim", "about": "These values are gathered from the members' own records, and the series may have further members that aren't given here. A pair of members is compared in the methods that have both. The methods disagree on it if two put it in opposite orders, each by more than any stated margin, and it's otherwise too close to tell if one is within that margin. Signs are counted likewise. A percentage is null where the mean size is within the margin. Agreement between methods doesn't show that they're right.", "quantities": [{"quantity": "the share of its energy that the projectile takes away, in %", "methods_and_checks": ["Each value is from one trajectory of a neutral atom into a slab at rest, by Born–Oppenheimer dynamics in VASP in the functional that is named. It hasn't been checked against measurements. The periodic cells are small, which can change what leaves and the damage. Such cells were tested against much larger ones with Ar, on a learned potential. Where either cell lost an atom off its top, both lost as many in about 70%. The counts of broken bonds differed by 28% of their mean. Bonds are judged by distance."], "members": [{"member": "a point 0.1 Å from the highest Mo atom", "note": "In r²SCAN: The H is reflected, and keeps 4.77 eV (95.5% of its energy). Nothing else leaves within 74 fs. No bond is left broken or new. The share leaves out the H's loss to the metal's electrons, which may well be the larger. Its own record lists a doubt.", "r²SCAN": 95.5}, {"member": "point 1 of an evenly scattered sequence", "note": "In r²SCAN: The H is reflected, and keeps 4.60 eV (91.9% of its energy). Nothing else leaves within 99 fs. No bond is left broken or new. The share leaves out the H's loss to the metal's electrons, which may well be the larger. Its own record lists a doubt.", "r²SCAN": 91.9}]}, {"quantity": "the projectile's greatest depth beneath the host's highest atom, in Å", "methods_and_checks": ["Each value is from one trajectory of a neutral atom into a slab at rest, by Born–Oppenheimer dynamics in VASP in the functional that is named. It hasn't been checked against measurements."], "members": [{"member": "a point 0.1 Å from the highest Mo atom", "note": "Its own record lists a doubt.", "r²SCAN": -1.06}, {"member": "point 1 of an evenly scattered sequence", "note": "Its own record lists a doubt.", "r²SCAN": -0.25}]}, {"quantity": "the greatest kinetic energy of any of the slab's atoms, in eV", "methods_and_checks": ["Each value is from one trajectory of a neutral atom into a slab at rest, by Born–Oppenheimer dynamics in VASP in the functional that is named. It hasn't been checked against measurements."], "members": [{"member": "a point 0.1 Å from the highest Mo atom", "note": "Its own record lists a doubt.", "r²SCAN": 0.23}, {"member": "point 1 of an evenly scattered sequence", "note": "Its own record lists a doubt.", "r²SCAN": 0.11}]}, {"quantity": "the potential energy at the step with the greatest force on the projectile, in eV", "methods_and_checks": ["Single points in VASP on structures from one r²SCAN trajectory for each member, counted from the slab at rest and the projectile far away. All the methods share those structures, and what an impact leaves is partly chance, so their agreement doesn't make a jump between members a trend. No such energy has been checked against a measurement."], "members": [{"member": "a point 0.1 Å from the highest Mo atom", "note": "Its own record lists a doubt.", "r²SCAN": 4.94, "r²SCAN+rVV10": 4.93, "PBEsol": 4.86, "RPBE": 5.16}, {"member": "point 1 of an evenly scattered sequence", "note": "Its own record lists a doubt.", "r²SCAN": 1.12, "r²SCAN+rVV10": 1.1, "PBEsol": 1.0, "RPBE": 1.37}], "agreement": {"margin": 0.2, "all methods": {"on_each_member's_sign": {"agree": 2, "disagree": 0}, "on_each_pair's_order": {"agree": 1, "disagree": 0}}, "r²SCAN+rVV10 against r²SCAN": {"on_each_member's_sign": {"agree": 2, "disagree": 0}, "on_each_pair's_order": {"agree": 1, "disagree": 0}, "mean_difference": -0.015, "mean_absolute_difference_as_percent_of_the_mean_size": 0.5, "mean_absolute_difference_in_changes_between_members_as_percent_of_their_mean_size": 0.3}, "PBEsol against r²SCAN": {"on_each_member's_sign": {"agree": 2, "disagree": 0}, "on_each_pair's_order": {"agree": 1, "disagree": 0}, "mean_difference": -0.1, "mean_absolute_difference_as_percent_of_the_mean_size": 3.3, "mean_absolute_difference_in_changes_between_members_as_percent_of_their_mean_size": 1.0}, "RPBE against r²SCAN": {"on_each_member's_sign": {"agree": 2, "disagree": 0}, "on_each_pair's_order": {"agree": 1, "disagree": 0}, "mean_difference": 0.235, "mean_absolute_difference_as_percent_of_the_mean_size": 7.8, "mean_absolute_difference_in_changes_between_members_as_percent_of_their_mean_size": 0.8}}}]}